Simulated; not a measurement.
{"property": "binding of a point defect to a dislocation", "host": "W", "host_structure": "bcc", "dislocation": "⟨100⟩ edge dislocation", "burgers_vector": "⟨100⟩, 3.15 Å long", "line": "⟨011⟩", "glide_plane": "{011}", "defect": "interstitial W", "series": ["Interstitials at the ⟨100⟩ edge dislocation in W, by defect", "Interstitial W at the dislocations of W, by dislocation", "Interstitial W at the ⟨100⟩ edge dislocation in bcc elements, by host"], "definition": "The defect's energy in the perfect crystal less that at its best place found at the core, each over the same cell without it, so that a positive value means attraction. The defect is defined by the atoms added and removed, and may take any shape.", "cell": "A periodic cell of 588 atoms, 8.9 Å long along the line, has two straight dislocations of opposite sign. Each lies 20 Å from the nearest other, and the cell was strained to cancel its mean normal stresses across the line, which leaves shear stresses of up to 0.7 GPa. One dislocation takes the defect.", "method": "Plane-wave PAW DFT in our DFT code, at 0 K, with no vibrations or spin–orbit coupling. Every run has a cutoff of 330 eV (the middle of its fade, and below the program's default for many elements), with our DFT code's larger frozen core for W, and Gaussian smearing of 0.25 eV. PBEsol relaxed the structures, at its own lattice. The values in r²SCAN and RPBE are single points on those, scaled to each one's own volume. Each supercell's energy follows our DFT code's search for lower electronic states, magnetic ones included. The reference is a perfect supercell of 252 atoms with the same length along the line. Forces are under 0.02 eV/Å, with the atoms over 11 Å across the line from the defect held, on a 1×1×2 k-mesh that is shifted by a quarter step. Half-shifted meshes of 2×2×7 and 3×3×7 in the two cells, run from the same moments with no new search, change PBEsol's binding by -0.04 eV, which is added to each method's value. They also decide between places within 0.08 eV.", "search": "At the core the learned potential PET-MAD made 96 relaxations, from unlike hollows and other places and from random leaps. DFT relaxed 2 structures: the lowest of those. The perfect crystal was searched likewise, with 4 in DFT.", "known_errors": "This kind of calculation narrowly missed its check against measurements. r²SCAN gave 9 of 13 bindings within a factor of 1.5 (median error 18%), while H in Al, N in Fe, O in Ta and Ag in Al were 36 to 70% too weak. Differences between like cases had 13 of 16 signs right, but a median error of 53%, where 50% was allowed. That covers only the hosts Al, Fe, Ni, Cu, Ag, Ta and W. In a test with embedded-atom potentials, this cell bound a vacancy 3% more strongly in W and 0% more strongly in Fe than a cell over twice as wide. In 5 DFT repeats, a line at least half as long again changed the binding by 0.015 eV (3%) on average. In 11 random cases, a search twice as wide and from another seed changed none by over 0.03 eV (3%). On nine bindings in Al, Cu, Mo and W, eight of them in smaller cells, r²SCAN in VASP differed by 0.012 eV (2%) on average, and by at most 0.035 eV (9%). On 27 in Al, Nb and Ta it differed by 0.029 eV (4%) on average, and most for Fe, whose moments differed too: by 0.12 eV (14%) in Ta, and by 0.23 eV in Nb, where our DFT code found no binding. In 58 tests of r²SCAN, PBEsol and RPBE on small cells, these settings gave forces within 0.5% of those at 600 eV with the default cores.", "doubts": ["Some of these results are doubtful; see the notes after them."], "binding_energy_eV": {"PBEsol": 11.15, "r²SCAN": 11.52, "RPBE": 10.79}, "agreement": "All find attraction. They span 0.73 eV, or 7% of their mean size.", "by_place": {"about": "PBEsol's binding at each unlike place that it relaxed, on the relaxations' mesh, plus the finer meshes' change of the best place's binding. So the other rows can be 0.1 eV off.", "columns": ["x from the core's middle (Å)", "y", "the clean site's volume (% over the crystal's)", "nearest atoms", "binding (eV)"], "rows": [[0.8, 1.0, 11.6, "5 W at 1.28–2.69 Å from the defect's middle", 11.15], [-0.4, 1.0, 14.2, "a central W with 7 W at 2.45–2.82 Å", 10.15]]}, "structures_in_PBEsol": {"about": "Of the main states. Atoms are given in Å from the middle of the defect, with z along the line, and at the core y normal to {011}. The crystal's nearest neighbours are 2.73 Å apart. An interstitial's clean site is the six nearest atoms of the clean cell.", "clean_core": {"atoms_unlike_the_crystal's_by_common_neighbour_analysis_in_4.46_ang_of_line": {"other": 10}}, "at_the_core": {"ang_from_the_core's_middle": 1.3, "side": "away from the extra half-plane (stretched)", "clean_site's_Voronoi_volume_percent_over_the_crystal's": 11.6, "nearest_atoms": "5 W at 1.28–2.69 Å from the defect's middle", "host_atoms_that_moved_over_0.3_bonds": 2, "moment_added_to_the_cell_muB": 0.0, "atoms": ["W 0.00 0.00 -1.28", "W 0.00 0.00 1.29", "W 0.02 -2.35 0.00", "W -1.68 2.07 0.00", "W 1.73 2.05 0.00", "W -0.03 2.25 -2.43", "W -0.03 2.25 2.44", "W -2.42 0.19 -2.31", "W -2.42 0.19 2.32", "W 2.47 0.16 -2.28", "W 2.47 0.16 2.29", "W -1.42 -2.25 -2.23", "W -1.42 -2.25 2.24", "W -2.81 -2.05 0.00", "W 1.41 -2.25 -2.26", "W 1.41 -2.25 2.26", "W 2.83 -2.09 0.00", "W -3.98 0.27 0.00", "W 4.03 0.22 0.00"]}, "in_the_perfect_crystal": {"nearest_atoms": "8 W at 1.01–2.85 Å from the defect's middle", "host_atoms_that_moved_over_0.3_bonds": 1, "moment_added_to_the_cell_muB": 0.0, "atoms": ["W -0.56 0.00 -0.83", "W 0.73 0.00 1.07", "W 1.77 0.00 -2.03", "W -1.49 2.29 0.16", "W -1.50 -2.29 0.15", "W -1.58 0.00 2.30", "W 1.69 -2.29 0.11", "W 1.69 2.29 0.12", "W 0.09 2.27 -2.13", "W 0.08 -2.27 -2.13", "W -3.13 0.00 0.06", "W 0.11 -2.27 2.39", "W 0.11 2.27 2.40", "W -1.92 -0.01 -2.70", "W 3.32 0.00 0.21", "W 2.09 0.01 2.93"]}}, "notes_on_the_results": {"doubts": ["A self-interstitial's strain reaches much farther than those of the solutes on which the cells were tested. A dislocation with an edge component can absorb it as a step of climb, so the value is for one in each cell's length of line."]}, "run_times": ["PBEsol relaxation of the host alone in the dipole's cell, with a search for lower electronic states, in our DFT code (588 atoms): 131 s on one H200.", "a search of a defect's sites and shapes, with the learned potential PET-MAD, 2 runs (252 to 588 atoms): 369 to 428 s each on 16 vCPUs (Intel Xeon).", "PBEsol relaxation of the defect in the dipole's cell, with a search for lower electronic states, in our DFT code, 2 runs (589 atoms): 117 to 118 s each on one H100.", "PBEsol single point of the host alone in the dipole's cell, on a finer mesh, in our DFT code (588 atoms): 66 s on one H200.", "PBEsol single point of the defect in the dipole's cell, on a finer mesh, in our DFT code (589 atoms): 69 s on one H100.", "r²SCAN single point of the defect in the dipole's cell, with a search for lower electronic states, in our DFT code (589 atoms): 216 s on one H100.", "r²SCAN single point of the host alone in the dipole's cell, with a search for lower electronic states, in our DFT code (588 atoms): 182 s on one H200.", "RPBE single point of the defect in the dipole's cell, with a search for lower electronic states, in our DFT code (589 atoms): 98 s on one H100.", "RPBE single point of the host alone in the dipole's cell, with a search for lower electronic states, in our DFT code (588 atoms): 100 s on one H200.", "PBEsol relaxation of the host alone in the perfect supercell, with a search for lower electronic states, in our DFT code (252 atoms): 553 s on 16 vCPUs (AMD EPYC).", "PBEsol relaxation of the defect in the perfect supercell, with a search for lower electronic states, in our DFT code, 4 runs (253 atoms): 29 to 31 s each on one H100.", "PBEsol single point of the host alone in the perfect supercell, on a finer mesh, in our DFT code (252 atoms): 38 s on one H200.", "PBEsol single point of the defect in the perfect supercell, on a finer mesh, in our DFT code (253 atoms): 30 s on one H100.", "r²SCAN single point of the defect in the perfect supercell, with a search for lower electronic states, in our DFT code (253 atoms): 36 s on one H100.", "r²SCAN single point of the host alone in the perfect supercell, with a search for lower electronic states, in our DFT code (252 atoms): 1,137 s on 16 vCPUs (AMD EPYC).", "RPBE single point of the defect in the perfect supercell, with a search for lower electronic states, in our DFT code (253 atoms): 23 s on one H100.", "RPBE single point of the host alone in the perfect supercell, with a search for lower electronic states, in our DFT code (252 atoms): 642 s on 16 vCPUs (AMD EPYC)."]}